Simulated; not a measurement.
{"series": "Adsorption of the methylaluminium chlorides on α-cristobalite SiO₂(101) with 4.9 OCH₃ per nm²", "what_changes": "the number of Cl", "about": "These values are gathered from the members' own records, and the series may have further members that aren't given here. A pair of members is compared in the methods that have both. The methods disagree on it if two put it in opposite orders, each by more than any stated margin, and it's otherwise too close to tell if one is within that margin. Signs are counted likewise. A percentage is null where the mean size is within the margin. Agreement between methods doesn't show that they're right.", "quantities": [{"quantity": "adsorption energy, in eV", "methods_and_checks": ["Plane-wave PAW DFT, with one adsorbate in a periodic slab's cell. A learned potential proposed the poses, r²SCAN+rVV10 relaxed the best, and the other functionals took its lowest structure, which they relaxed again on metals and left as it was elsewhere, so another form may be lower in them. Each value is for the lowest structure found in which the adsorbate stays whole, counted from the clean slab and the free adsorbate, and is negative for binding. A member that reacted in every start, or in effect in its lowest structure, is missing. Reactions weren't searched for and no barrier was calculated, so a member with no remark on a lower product may be only metastable too. Members can also differ in their cell, as each one's coverage shows, and unlike surfaces in their slab's thickness and in how fully they're ended."], "members": [{"member": "AlMe3", "note": "0.6 per nm²; Al bonded to the surface's O at 2.01 Å; counted from the monomer, though its vapour can be largely dimers; the search also met a lower product of a reaction, at -3.28 eV in r²SCAN+rVV10; its class is unchecked against measurements", "r²SCAN+rVV10": -1.06, "rev-vdW-DF2": -0.83, "RPBE-D3": -0.78, "HSE06-D3": -0.99, "ωB97M-V": -1.09}, {"member": "AlMe2Cl", "note": "0.6 per nm²; Al bonded to the surface's O at 1.97 Å; counted from the monomer, though its vapour can be largely dimers; the search also met a lower product of a reaction, at -3.35 eV in r²SCAN+rVV10; its class is unchecked against measurements; its own record has a doubt", "r²SCAN+rVV10": -1.24, "rev-vdW-DF2": -1.0, "RPBE-D3": -0.94, "HSE06-D3": -1.2, "ωB97M-V": -1.27}, {"member": "AlCl3", "note": "0.6 per nm²; Al bonded to the surface's O at 1.88 Å; counted from the monomer, though its vapour can be largely dimers; the search also met a lower product of a reaction, at -1.74 eV in r²SCAN+rVV10; its class is unchecked against measurements", "r²SCAN+rVV10": -1.64, "rev-vdW-DF2": -1.38, "RPBE-D3": -1.3, "HSE06-D3": -1.63, "ωB97M-V": -1.7}], "agreement": {"margin": 0.05, "all methods": {"on_each_member's_sign": {"agree": 3, "disagree": 0}, "on_each_pair's_order": {"agree": 3, "disagree": 0}}, "rev-vdW-DF2 against r²SCAN+rVV10": {"on_each_member's_sign": {"agree": 3, "disagree": 0}, "on_each_pair's_order": {"agree": 3, "disagree": 0}, "mean_difference": 0.243, "mean_absolute_difference_as_percent_of_the_mean_size": 18.5, "mean_absolute_difference_in_changes_between_members_as_percent_of_their_mean_size": 5.2}, "RPBE-D3 against r²SCAN+rVV10": {"on_each_member's_sign": {"agree": 3, "disagree": 0}, "on_each_pair's_order": {"agree": 3, "disagree": 0}, "mean_difference": 0.307, "mean_absolute_difference_as_percent_of_the_mean_size": 23.4, "mean_absolute_difference_in_changes_between_members_as_percent_of_their_mean_size": 10.3}, "HSE06-D3 against r²SCAN+rVV10": {"on_each_member's_sign": {"agree": 3, "disagree": 0}, "on_each_pair's_order": {"agree": 3, "disagree": 0}, "mean_difference": 0.04, "mean_absolute_difference_as_percent_of_the_mean_size": 3.0, "mean_absolute_difference_in_changes_between_members_as_percent_of_their_mean_size": 10.3}, "ωB97M-V against r²SCAN+rVV10": {"on_each_member's_sign": {"agree": 3, "disagree": 0}, "on_each_pair's_order": {"agree": 3, "disagree": 0}, "mean_difference": -0.04, "mean_absolute_difference_as_percent_of_the_mean_size": 3.0, "mean_absolute_difference_in_changes_between_members_as_percent_of_their_mean_size": 5.2}}}]}